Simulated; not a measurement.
{"material": "P4/mmm CoPt(001) on P4/nmm ThOTe(001)", "family": "metals on semiconductors and insulators", "design": {"substrate": "ThOTe", "film": "CoPt", "fit": 1}, "method": "One abrupt interface between two stoichiometric slabs in vacuum, at 0 K, with the film strained to the substrate. Indices are on the axes of each space group's standard setting. Each crystal was relaxed beforehand in r²SCAN+rVV10 in VASP. The learned potential PET-MAD ranked its faces and endings, and with D3 chose the arrangement, and but for magnetic metals and some other magnets set the film's thinning and inner displacements and each slab's far face, which DFT holds as they are. r²SCAN+rVV10 in our DFT code (PAW, 480 eV, dipole correction) relaxed up to 6 Å on each side of the interface, and the same atoms of each slab alone, for up to three pairs of endings. The values are those of the pair with the highest work of separation less the cost of its two cuts, which is the potential's. Band edges are those of the unstrained bulk crystals in HSE06, plus any spin–orbit shift from r²SCAN in VASP, lined up by the atoms' potentials in each slab's middle, and followed to the interface along any field there.", "check_against_measurements": {"summary": "The barriers were compared with published measurements on 249 pairs, whatever face was measured and with a pair's two barriers related by its measured gap, and were 0.45 eV off for electrons and 0.53 for holes (root mean square), with the largest misses on wide gaps. Their differences between two substrates under one metal beat predicting none, though for electrons only narrowly without the gaps of over 5 eV, but those between two metals on one substrate didn't: they were 0.44 eV off against 0.38, though 70% of those measured at 0.2 eV or more had the right sign. The works were compared with those of 62 pairs, mostly from liquid drops on ceramics or glass and then raised by 28% (the median by which the solid metals' calculated surface energies exceed their liquids' measured surface tensions), and were 0.76 J/m² too high on average, most of all on nitrides, SiC and diamond, and their differences were worse than predicting none (1.04 against 0.54 J/m²). The dipole is unchecked. Where two metals' barriers were calculated to differ by 0.65 eV or more, the measured difference was typically a third of that, so a ranking of metals is the calculation's, and may not hold in real contacts. The 25 electron barriers that were calculated at 0.6 eV or less, with 1.5 eV or more for holes, were 0.5 eV too low on average. About a fifth of the library was added after this comparison: most of its magnets, ordered alloys and semimetals, every crystal of over 24 atoms, and those with Pr, Nd or a noble gas. Eleven electron barriers with those metals, seven of them Cr's, were then 0.77 eV off, or 0.43 without Cr on BN, which was 2.2 eV too low. Three more were stopped unfinished.", "properties": {"electron barrier": {"bar": "missed, with an error in a change of substrate of 0.63 eV, against a bar of 0.40 and 1.31 for predicting no change", "least_change_taken_as_resolved": "0.65 eV"}, "hole barrier": {"bar": "missed, with an error in a change of substrate of 0.80 eV, against a bar of 0.40 and 1.71 for predicting no change", "least_change_taken_as_resolved": "0.8 eV"}}, "failed": {"a barrier's change between two metals on one substrate": "an error of 0.44 eV, against a bar of 0.40 and 0.38 for predicting no change", "work of separation": "an error in a change of 1.04 J/m², against a bar of 0.45 and 0.54 for predicting no change"}}, "known_limit": "Against measurements of liquid metals on crystals with a gap, this method's works of separation did worse than predicting no change. They are those of ideal, clean faces, and can be many times the measured ones, above all on diamond, SiC and nitrides. Where a line on other endings gives only their values, their warnings weren't printed. Such an ending may have a field, charge in its bands, next to no gap or rearranged atoms, as about half of those in a test of junctions did.", "warnings": ["Nothing tests whether the two crystals would react, or whether this interface could be grown. Other faces, endings or oxygen contents can give very different values."], "caution": "Some of these results are doubtful; see the notes after them.", "substrate": {"formula": "ThOTe", "space_group": "P4/nmm", "lattice_lengths_A": [4.131, 4.131, 7.666], "face": "(001)", "cells_in_the_ending": 1, "outer_planes_before_relaxing": "Te, Th at 1.5 Å, O₂ at 2.8 Å", "hse06_gap_eV": 0.54, "r2scan_rvv10_gap_without_spin_orbit_coupling_eV": 0.61, "spin_orbit_coupling_included": true, "bare_ionisation_energy_eV": 5.44, "bare_electron_affinity_eV": 4.9}, "film": {"formula": "CoPt", "space_group": "P4/mmm", "lattice_lengths_A": [2.672, 2.672, 3.711], "face": "(001)", "cells_in_the_ending": 1, "outer_planes_before_relaxing": "Co, Pt at 1.9 Å", "note": "The lattice lengths are the unstrained crystal's, and the bare levels the strained film's.", "bare_work_function_eV": 4.55}, "fit": "5 cells of CoPt(001) on 2 of ThOTe(001), with [2-10] along [110], in 34.1 Å² and 76 atoms; the film is strained by −2.2% and −2.2% in the plane and +2.4% along its normal", "values": {"electron_barrier_eV": -0.12, "hole_barrier_eV": 0.66, "work_of_separation_J_per_m2": 1.34, "shortest_distance_across_A": 2.56, "interface_dipole_eV": -0.23}, "standard_errors": {"electron_barrier_eV": 0.2, "hole_barrier_eV": 0.2, "interface_dipole_eV": 0.2}, "definitions": {"electron_barrier_eV": "The substrate's conduction edge less the Fermi level.", "hole_barrier_eV": "The Fermi level less the substrate's valence edge.", "work_of_separation_J_per_m2": "The energy to part the interface into two relaxed slabs, with the film still strained.", "shortest_distance_across_A": "The shortest distance between an atom of the substrate and one of the film.", "interface_dipole_eV": "How far joining raises the film's levels against the substrate's, from where a common vacuum level puts them.", "standard_errors": "Rough allowances for tied endings, a field in a slab, charge in r²SCAN's bands or a semimetal's gap on the k-mesh. They aren't statistical, and leave out the method's own error."}, "search": ["the learned potential PET-MAD, with D3's dispersion, relaxed 32 placings of 2 pairs of endings, and has a work of separation of 2.26 J/m² for this one", "ThOTe ends, before relaxing and in one cell of its face, in Te, Th at 1.5 Å, O₂ at 2.8 Å", "CoPt ends, before relaxing and in one cell of its face, in Co, Pt at 1.9 Å", "the potential has no spin, and was given Ni in place of Co", "in the search, ferromagnetic CoPt kept its bulk's structure throughout"], "other_endings": ["in the same DFT with CoPt ending in Pt, Co at 1.9 Å, which ranks 0.16 J/m² behind: electron barrier −0.09 eV, hole barrier 0.63 eV, dipole +0.41 eV and work of separation 1.19 J/m² (its joined cell's furthest atom, of Te, moved 0.11 Å; less sure, for charge in r²SCAN's own bands and a negative barrier)"], "bonding": "shortest distance across 2.56 Å (Co–Te, the film's atom first); contacts within 1.17 times their covalent radii and 0.7 Å of both atoms' shortest: Co–Te 11.7 per nm² at 2.56–2.57 Å, Co–Th 2.9 per nm² at 3.62 Å", "structure": {"cell_A": [[4.131, 4.131, 0.0], [-4.131, 4.131, 0.0], [0.0, 0.0, 50.4]], "symbols": "Te Th O O Th Te Te Th O O Th Te Te Th O O Th Te Te Th O O Th Te Te Th O O Th Te Te Th O O Th Te Pt Co Pt Co Pt Co Pt Co Pt Co Pt Co Pt Co Pt Co Pt Co Pt Co Pt Co Pt Co Pt Co Pt Co Pt Co Pt Co Pt Co Pt Co Pt Co Pt Co", "substrate_atoms": 36, "positions_from_the_learned_potential_A": [[-2.07, 4.13, 7.16], [-0.0, 2.06, 8.71], [-0.0, 8.26, 9.95], [2.06, 2.07, 9.96], [-2.07, 4.13, 11.22], [0.0, 2.07, 12.69], [-2.07, 4.13, 14.82], [0.0, 2.07, 16.31], [0.0, 0.0, 17.59], [2.07, 2.07, 17.59], [-2.07, 4.13, 18.87], [0.0, 2.07, 20.36], [-2.07, 4.13, 22.49], [-0.0, 2.06, 23.92], [0.01, 8.25, 25.23], [2.05, 2.06, 25.23], [-2.07, 4.13, 26.47], [0.01, 2.06, 27.9], [2.06, 4.13, 7.16], [-0.0, 6.2, 8.71], [-0.0, 4.13, 9.95], [2.06, 6.2, 9.96], [2.06, 4.13, 11.22], [0.0, 6.2, 12.69], [2.07, 4.13, 14.82], [0.0, 6.2, 16.31], [0.0, 4.13, 17.59], [2.07, 6.2, 17.59], [2.07, 4.13, 18.87], [0.0, 6.2, 20.36], [2.07, 4.13, 22.49], [-0.01, 6.19, 23.92], [-0.01, 4.14, 25.23], [-2.05, 2.07, 25.24], [2.06, 4.13, 26.45], [-0.0, 6.19, 27.9], [-2.06, 4.12, 43.24], [1.25, 1.64, 41.34], [-2.06, 4.12, 39.44], [1.25, 1.64, 37.53], [-2.06, 4.12, 35.63], [1.25, 1.64, 33.73], [-2.06, 4.12, 31.83], [1.25, 1.64, 29.93], [0.42, 3.29, 43.24], [-0.4, 4.95, 41.34], [0.42, 3.29, 39.44], [-0.4, 4.95, 37.53], [0.42, 3.29, 35.63], [-0.4, 4.95, 33.73], [0.42, 3.29, 31.83], [-0.4, 4.95, 29.93], [1.25, 5.77, 43.24], [0.42, 7.42, 41.34], [1.25, 5.77, 39.44], [0.42, 7.42, 37.53], [1.25, 5.77, 35.63], [0.42, 7.42, 33.73], [1.25, 5.77, 31.83], [0.42, 7.42, 29.93], [-0.4, 0.81, 43.24], [-1.23, 2.47, 41.34], [-0.4, 0.81, 39.44], [-1.23, 2.47, 37.53], [-0.4, 0.81, 35.63], [-1.23, 2.47, 33.73], [-0.4, 0.81, 31.83], [-1.23, 2.47, 29.93], [-1.23, 6.6, 43.24], [2.08, 4.12, 41.34], [-1.23, 6.6, 39.44], [2.08, 4.12, 37.53], [-1.23, 6.6, 35.63], [2.08, 4.12, 33.73], [-1.23, 6.6, 31.83], [2.08, 4.12, 29.93]], "relaxed_positions_A": [[-2.07, 4.13, 7.16], [-0.0, 2.06, 8.71], [0.0, 8.26, 9.95], [2.06, 2.07, 9.96], [-2.07, 4.13, 11.22], [0.0, 2.07, 12.69], [-2.07, 4.13, 14.82], [0.0, 2.07, 16.31], [0.0, 0.0, 17.59], [2.07, 2.07, 17.59], [-2.07, 4.13, 18.87], [0.0, 2.07, 20.36], [-2.07, 4.13, 22.49], [0.0, 2.07, 23.94], [0.01, 8.24, 25.23], [2.05, 2.06, 25.23], [-2.07, 4.13, 26.52], [0.0, 2.06, 27.94], [2.06, 4.13, 7.16], [-0.0, 6.2, 8.71], [0.0, 4.13, 9.95], [2.06, 6.2, 9.96], [2.06, 4.13, 11.22], [0.0, 6.2, 12.69], [2.07, 4.13, 14.82], [0.0, 6.2, 16.31], [0.0, 4.13, 17.59], [2.07, 6.2, 17.59], [2.07, 4.13, 18.87], [0.0, 6.2, 20.36], [2.07, 4.13, 22.49], [0.0, 6.19, 23.94], [-0.01, 4.15, 25.23], [-2.05, 2.07, 25.23], [2.07, 4.13, 26.48], [-0.0, 6.19, 27.94], [-2.05, 4.12, 43.36], [1.25, 1.64, 41.45], [-2.05, 4.12, 39.55], [1.25, 1.64, 37.65], [-2.05, 4.12, 35.75], [1.24, 1.65, 33.86], [-2.06, 4.12, 31.99], [1.37, 1.62, 30.06], [0.42, 3.29, 43.36], [-0.4, 4.95, 41.45], [0.42, 3.29, 39.55], [-0.4, 4.95, 37.65], [0.42, 3.29, 35.75], [-0.4, 4.95, 33.86], [0.43, 3.29, 31.94], [-0.42, 4.83, 30.08], [1.25, 5.77, 43.36], [0.42, 7.42, 41.45], [1.25, 5.77, 39.55], [0.42, 7.42, 37.65], [1.25, 5.77, 35.75], [0.42, 7.42, 33.86], [1.24, 5.77, 31.95], [0.44, 7.55, 30.07], [-0.4, 0.82, 43.36], [-1.23, 2.47, 41.45], [-0.4, 0.82, 39.55], [-1.23, 2.47, 37.65], [-0.4, 0.82, 35.75], [-1.22, 2.46, 33.86], [-0.41, 0.82, 31.95], [-1.35, 2.49, 30.08], [-1.23, 6.6, 43.36], [2.08, 4.12, 41.45], [-1.23, 6.6, 39.55], [2.08, 4.12, 37.65], [-1.23, 6.6, 35.75], [2.08, 4.12, 33.85], [-1.22, 6.6, 31.94], [2.08, 4.12, 30.1]], "largest_force_eV_per_A": 0.05}, "notes_on_the_results": {"warnings": ["The Fermi level has reached r²SCAN's own conduction band, whose carriers hold it back, so the barriers are less sure. The edges are read just behind the relaxed atoms.", "A negative barrier's size isn't reliable, since the edges were corrected after the charge had settled, and the k-mesh misses the band's extremum. It means that there is little or no barrier, and that the other is about the gap."]}, "run_times": ["structure search with the learned potential PET-MAD and D3 (76 atoms): 132 s on 16 vCPUs (AMD EPYC).", "r²SCAN+rVV10 potentials and edges of a bulk crystal in our DFT code (6 atoms): 5 s on 16 vCPUs (AMD EPYC).", "HSE06 band edges of a bulk crystal in our DFT code (6 atoms): 14 s on 16 vCPUs (AMD EPYC).", "r²SCAN+rVV10 relaxation of a slab in our DFT code, 3 runs (36 to 76 atoms): 71 to 2,378 s each on 16 vCPUs (AMD EPYC).", "r²SCAN+rVV10 single point of a slab in our DFT code, 2 runs (76 atoms): 402 to 821 s each on 60 vCPUs (AMD EPYC).", "r²SCAN+rVV10 single point of a slab in our DFT code, 3 runs (36 to 40 atoms): 51 to 87 s each on 16 vCPUs (AMD EPYC, Intel Xeon).", "r²SCAN+rVV10 relaxation of a slab in our DFT code, 2 runs (40 atoms): 241 to 282 s each on 16 vCPUs (AMD EPYC, Intel Xeon).", "r²SCAN+rVV10 single point of a slab in our DFT code, with no result as it stopped with an error, 4 runs: 604 to 1,748 s each on 16 vCPUs (AMD EPYC, Intel Xeon)."]}